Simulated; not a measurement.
{"formula": "La6Mg23Te", "space_group": "Fm-3m", "property": "orbital make-up of the electronic states", "method": {"name": "r²SCAN, with Löwdin's projections of the states", "program": "our DFT code", "known_error": "In our tests on 61 crystals, our DFT code and VASP agreed within 0.05 eV on a centre and 1 point on a share nine times in ten, but another choice of orbitals often changes a share by 10 to 60% of itself, and typically moves a centre by 0.1 eV, or by 0.3 for an early metal's d and 0.7 for a metal's p."}, "notes": ["Our DFT code projects the states on free atoms' orbitals, made orthogonal by Löwdin's method, and our own script averages over energy, so counts and shares are approximate.", "A shell's centre is the mean energy of the middle 80% of its filled states, over all its element's atoms, and its marks are the means around their 10% and 90% points. Its count includes its share of the bonds, so a formally empty shell has one too.", "Energies are from the Fermi level, and states are counted down to −12 eV, or −17 for La 5d, Te 5s and Te 5p. A shell may have gaps between its marks, so its centre is a mean and needn't be a level. Weight in a distant band can pull a mark far out, and the centre too.", "Densities of states are of both spins, and are converged to about 5%, except beside narrow peaks and in dips. Those at the Fermi level are averaged over about 0.1 eV, so beside a steep edge they take in its tail.", "The d shell of La is wide enough to take in part of the neighbours' states, so its weight in the filled states and at the Fermi level can be too high.", "The f shell of La is empty in the free atom, so its count is mixed in from other states, and its weight in the filled states and at the Fermi level depends much on the projection.", "These states are calculated without spin–orbit coupling, which would split Te 5p."], "caution": "Some of these results are doubtful; see the notes after them.", "structure": {"cell": {"a": 14.694}, "sites": [["La", "24e", 0.2818, 0, 0], ["Mg", "4a", 0, 0, 0], ["Mg", "24d", 0, 0.25, 0.25], ["Mg", "32f", 0.124, 0.124, 0.124], ["Mg", "32f", 0.3279, 0.3279, 0.3279], ["Te", "4b", 0.5, 0.5, 0.5]], "relaxed_in": "r²SCAN", "starting_structure": "a guess, made by putting other elements into another crystal's structure, and relaxing or resizing it with learned potentials"}, "values": {"filled_shells": {"La 5d": {"electrons_per_atom": 3.0, "centre_eV": -1.36, "lower_mark_eV": -3.7, "upper_mark_eV": -0.2}, "La 4f": {"electrons_per_atom": 0.1, "centre_eV": -1.02, "lower_mark_eV": -3.3, "upper_mark_eV": -0.1}, "Te 5s": {"electrons_per_atom": 1.6, "centre_eV": -11.79, "lower_mark_eV": -11.8, "upper_mark_eV": -11.3}, "Te 5p": {"electrons_per_atom": 4.3, "centre_eV": -3.64, "lower_mark_eV": -4.1, "upper_mark_eV": -2.5}}, "states_at_the_fermi_level_per_eV_per_atom": 0.6, "mean_states_per_eV_per_atom_in_ranges_from_the_fermi_level": {"−1.5 to 0 eV": 0.58, "−0.3 to 0 eV": 0.54, "0 to 0.3 eV": 0.47, "0 to 1.5 eV": 0.67}, "shares_at_the_fermi_level_percent": {"La 5d": 48, "La 4f": 3, "the rest": 48}, "states_at_the_fermi_level_per_eV_per_atom_of_its_element": {"La 5d": 1.45, "La 4f": 0.1, "Te 5s": 0.008, "Te 5p": 0.035}}, "ground_state": {"method": "r²SCAN", "program": "our DFT code", "energy_above_hull_meV_per_atom": 0, "magnetic_order": "none"}, "notes_on_the_results": {"notes": ["Within 1.5 eV of the Fermi level the density of states, per eV and atom and averaged over about 0.1 eV, is highest (1.36) at the upper end of that range. Within 1.5 eV of the Fermi level it is lowest (0.35) at −1.25 eV.", "The rest of the states lies in shells that aren't named, such as most elements' outer s, or in no orbital, as between the atoms. At the Fermi level it is so large that the named shells are a poor description. Most metals' empty p shells aren't projected on, so their neighbours' counts and shares take in part of that weight."]}, "run_times": {"this_property": ["Our DFT code, r²SCAN single point with density of states (30 atoms, 5×5×5 k-mesh, 8×8×8 k-mesh for the density of states): 1.8 min on 16 vCPUs (Intel Xeon)."]}}